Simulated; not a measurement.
{"title": "Ordered monolayers of R–Si(OH)₃ (R = 1H,1H,2H,2H-perfluorodecyl) on α-cristobalite SiO₂(101) with 4.9 single silanols per nm²", "method": "Plane-wave PAW DFT in VASP 6.6.1, at 0 K with no vibrations. rev-vdW-DF2 relaxed the structures, and r²SCAN+rVV10, optB88-vdW and BEEF-vdW are single points on those. The three vdW-DFs use VASP's recommended PAW datasets at 500 eV, and r²SCAN+rVV10 harder ones at 600 eV. The single points have real-space projectors, a dipole correction and on a metal a finer mesh of k-points than the relaxations. Smearing is Gaussian, of 0.15 eV on a metal and otherwise 0.03, and energies are extrapolated to none. At each density, rigid molecules with extended chains were packed from random starts, the learned potential PET-MAD-S with D3 relaxed and varied the best of those, and DFT relaxed the lowest few. The free molecule is the lowest of up to four conformers, with its chain extended.", "known_errors": "This kind of calculation missed our marks against measured monolayers, each of which was compared at its measured density, or else at the one with the lowest energy per molecule. For 33 layers the change of work function was off by 0.5 to 0.6 eV (69 to 87%, by the functional), mostly too negative, which is about as poor as guessing one value. Only 8 of those were measured from a clean face, and there rev-vdW-DF2 was off by 0.4 eV (56%). The tilts of 22 were off by 23° (109%), mostly too large. The thicknesses of 13 were off by 18%, and the densities of 18 by 19%, both mostly too small. The energies are unchecked. A second, harder search of 55 random layers found a packing over 0.1 eV lower for 3 of them, by up to 0.3 eV (16%). It moved their changes of work function, which depend strongly on the packing, by about 0.14 eV (12%) on average, and by up to 1.6 eV. Finer k-points moved 16 layers' energies by at most 0.02 eV (0.3% on average). The layer is a perfect crystal with at most three molecules in its cell, on a flat face. So small a cell can space the heads unevenly, which overstates a layer's crowding. A real layer has disordered chains, domains and pinholes, and may rebuild the face, as thiolates do on Cu, Ag and Au by binding adatoms. The search started from the stated form of the head, with acidic protons free to move, so another form may be lower. No barrier to forming the layer, or to its falling apart, was calculated. The energies leave out the entropy that a gas loses on binding, and any solvent, so they don't by themselves say which density forms. Its silanols aren't condensed with each other, as a real silane layer's partly are.", "face": {"name": "α-cristobalite SiO₂(101) with 4.9 single silanols per nm²", "made": "The slab was cut from the bulk crystal, with two sheets of tetrahedra. Its lowest layers are held at the bulk's places, and their cut bonds are capped with H. Its top was annealed with the learned potential PET-MAD-S 1.6, and r²SCAN+rVV10 then chose among several forms. It keeps the lattice constants of r²SCAN+rVV10, and was relaxed again in each layer's own cell."}, "molecule": {"formula": "C₁₀H₇F₁₇O₃Si", "smiles": "O[Si](O)(O)CCC(F)(F)C(F)(F)C(F)(F)C(F)(F)C(F)(F)C(F)(F)C(F)(F)C(F)(F)F", "R": "1H,1H,2H,2H-perfluorodecyl"}, "equation": "O–H* + R–Si(OH)₃ → O–Si(OH)₂R* + H₂O", "notation": "* marks what is on the face, and a negative energy is downhill from the clean face and the gas. A tilt is from the face's normal, and the thickness runs from the clean face's highest atom to each molecule's highest, both other than H, and is averaged over the cell's molecules. The change of work function is that of the vacuum level over the face, against that under the slab. It leaves out band bending.", "layers": [{"molecules_per_nm²": 2.45, "area_per_molecule_Å²": 40.8, "molecules_in_the_cell": 1, "k_points": "4×2", "energy_of_the_equation_per_molecule_eV": {"rev-vdW-DF2": -1.31, "r²SCAN+rVV10": -1.5, "optB88-vdW": -1.87, "BEEF-vdW": -1.41}, "energy_per_area_in_rev-vdW-DF2_eV_per_nm²": -3.2, "change_of_work_function_eV": {"rev-vdW-DF2": 0.88, "r²SCAN+rVV10": 0.9, "optB88-vdW": 0.88, "BEEF-vdW": 0.88}, "tilt_of_each_tail_degrees": [50], "thickness_Å": 10.5, "gauche_bonds_within_the_cell's_tails": 0, "each_molecule's_bonds_to_the_face_Å": ["Si–O 1.66"], "packings_relaxed_with_the_potential": 80, "DFT's_other_packings_above_it_eV_per_molecule": [0.1, 0.17]}], "structure_of_one_layer": {"molecules_per_nm²": 2.45, "cell_Å": [[3.727, -3.173, 0.0], [5.402, 6.346, 0.0], [0.0, 0.0, 42.0]], "atoms_Å": ["O 5.86 1.10 2.33 held", "Si 6.59 2.54 2.35 held", "H 7.08 2.81 1.00 held", "O 5.54 3.69 2.77 held", "Si 2.25 0.29 2.84 held", "H 1.73 0.18 1.47 held", "O 3.73 -0.36 2.90 held", "O 2.38 1.84 3.29 held", "Si 5.23 0.02 3.35 held", "O 7.81 2.58 3.41 held", "Si 5.38 4.89 3.87", "O 1.29 -0.50 3.90", "O 5.25 0.63 4.86", "O 5.18 4.31 5.37", "O 3.84 -0.88 6.54", "Si 4.65 0.52 6.36", "O 3.65 1.78 6.61", "Si 5.78 4.54 6.87", "O 7.23 3.82 7.02", "O 0.56 -0.23 7.22", "Si 3.34 -2.10 7.47", "O 5.86 0.59 7.45", "Si 3.45 2.87 7.81", "O 4.73 3.87 7.92", "O 3.39 -1.64 9.05", "H 3.22 -2.31 9.74", "O 3.26 2.12 9.22", "Si 3.94 1.93 10.72", "O 4.17 0.31 10.93", "O 2.95 2.62 11.82", "C 5.59 2.78 10.87", "C 6.10 2.82 12.32", "C 7.31 3.71 12.44", "F 8.34 3.22 11.62", "F 7.04 4.98 11.98", "C 7.86 3.81 13.90", "F 6.81 4.13 14.71", "F 8.32 2.56 14.25", "C 9.00 4.85 14.13", "F 10.02 4.56 13.27", "F 8.51 6.09 13.84", "C 9.61 4.88 15.59", "F 10.25 3.70 15.80", "F 8.60 5.00 16.50", "C 10.62 6.07 15.83", "F 9.98 7.25 15.57", "F 11.66 5.94 14.96", "C 11.19 6.16 17.29", "F 10.19 6.58 18.12", "F 11.60 4.92 17.70", "C 12.40 7.14 17.42", "F 12.17 8.28 16.70", "F 13.52 6.54 16.94", "C 12.71 7.59 18.89", "F 13.90 8.23 18.92", "F 11.76 8.43 19.35", "F 12.77 6.51 19.71", "H 3.84 -0.29 10.21", "H 2.01 2.80 11.57", "H 6.32 2.27 10.22", "H 5.47 3.80 10.49", "H 6.37 1.82 12.69", "H 5.32 3.23 12.99"]}, "run_times": ["rev-vdW-DF2 relaxation of a molecule in VASP, with the learned potential PET-MAD-S choosing the steps, 2 runs (38 atoms): 879 to 1,079 s each on 32 vCPUs (AMD EPYC).", "single points of a molecule in VASP, in rev-vdW-DF2, optB88-vdW, BEEF-vdW (38 atoms): 2,614 s on 32 vCPUs (AMD EPYC).", "single points of a molecule in VASP, in r²SCAN+rVV10 (38 atoms): 759 s on 32 vCPUs (AMD EPYC).", "rev-vdW-DF2 relaxation of a molecule in VASP, with the learned potential PET-MAD-S choosing the steps (3 atoms): 206 s on 8 vCPUs (AMD EPYC).", "single points of a molecule in VASP, in rev-vdW-DF2, optB88-vdW, BEEF-vdW (3 atoms): 410 s on 8 vCPUs (AMD EPYC).", "single points of a molecule in VASP, in r²SCAN+rVV10 (3 atoms): 295 s on 8 vCPUs (AMD EPYC).", "search over packings with the learned potential PET-MAD-S and D3 (63 atoms): 507 s on 16 vCPUs (AMD EPYC).", "rev-vdW-DF2 relaxation in VASP, with the learned potential PET-MAD-S choosing the steps, 3 runs (63 atoms): 1,892 to 2,231 s each on 32 vCPUs (AMD EPYC).", "rev-vdW-DF2 relaxation in VASP, with the learned potential PET-MAD-S choosing the steps, 2 runs (28 atoms): 519 to 965 s each on 16 vCPUs (AMD EPYC).", "single points in VASP, in rev-vdW-DF2, optB88-vdW, BEEF-vdW (63 atoms): 778 s on 32 vCPUs (AMD EPYC).", "single points in VASP, in r²SCAN+rVV10, 2 runs (28 to 63 atoms): 557 to 568 s each on 32 vCPUs (AMD EPYC).", "single points in VASP, in rev-vdW-DF2, with spin (63 atoms): 379 s on 32 vCPUs (AMD EPYC).", "single points in VASP, in rev-vdW-DF2, optB88-vdW, BEEF-vdW (28 atoms): 668 s on 16 vCPUs (AMD EPYC)."]}